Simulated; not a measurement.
{"formula": "Pd3Sn2S2", "space_group": "I2_13", "property": "orbital make-up of the electronic states", "method": {"name": "r²SCAN, with Löwdin's projections of the states", "program": "our DFT code", "known_error": "In our tests on 61 crystals, our DFT code and VASP agreed within 0.05 eV on a centre and 1 point on a share nine times in ten, but another choice of orbitals often changes a share by 10 to 60% of itself, and typically moves a centre by 0.1 eV, or by 0.3 for an early metal's d and 0.7 for a metal's p."}, "notes": ["Our DFT code projects the states on free atoms' orbitals, made orthogonal by Löwdin's method, and our own script averages over energy, so counts and shares are approximate.", "A shell's centre is the mean energy of the middle 80% of its filled states, over all its element's atoms, and its marks are the means around their 10% and 90% points. Its count includes its share of the bonds, so a formally empty shell has one too.", "Energies are from the Fermi level, and states are counted down to −12 eV, or −17 for Sn 5s, Sn 5p and S 3p. A shell may have gaps between its marks, so its centre is a mean and needn't be a level. Weight in a distant band can pull a mark far out, and the centre too.", "Densities of states are of both spins, and are converged to about 5%, except beside narrow peaks and in dips. Those at the Fermi level are averaged over about 0.1 eV, so beside a steep edge they take in its tail.", "The rest of the states lies in shells that aren't named, such as most elements' outer s, or in no orbital, as between the atoms. Most metals' empty p shells aren't projected on, so their neighbours' counts and shares take in part of that weight.", "These states are calculated without spin–orbit coupling, which would split Sn 5p."], "caution": "The crystal's structure or ground state is in some doubt; see the notes after the results.", "values": {"filled_shells": {"Pd 4d": {"electrons_per_atom": 9.1, "centre_eV": -3.47, "lower_mark_eV": -5.5, "upper_mark_eV": -1.7}, "Sn 5s": {"electrons_per_atom": 1.7, "centre_eV": -6.91, "lower_mark_eV": -8.6, "upper_mark_eV": -1.1}, "Sn 5p": {"electrons_per_atom": 2.1, "centre_eV": -3.43, "lower_mark_eV": -7.0, "upper_mark_eV": -0.9}, "S 3p": {"electrons_per_atom": 4.5, "centre_eV": -4.08, "lower_mark_eV": -6.5, "upper_mark_eV": -1.3}}, "states_at_the_fermi_level_per_eV_per_atom": 0.35, "mean_states_per_eV_per_atom_in_ranges_from_the_fermi_level": {"−1.5 to 0 eV": 0.45, "−0.3 to 0 eV": 0.34, "0 to 0.3 eV": 0.3, "0 to 1.5 eV": 0.3}, "shares_at_the_fermi_level_percent": {"Pd 4d": 32, "S 3p": 23, "Sn 5p": 20, "Sn 5s": 18, "the rest": 7}, "states_at_the_fermi_level_per_eV_per_atom_of_its_element": {"Pd 4d": 0.26, "Sn 5s": 0.22, "Sn 5p": 0.24, "S 3p": 0.28}}, "structure": {"cell": {"a": 8.224}, "sites": [["Pd", "12b", 0.2883, 0, 0.25], ["Sn", "8a", -0.0029, -0.0029, -0.0029], ["S", "8a", 0.2815, 0.2815, 0.2815]], "relaxed_in": "r²SCAN", "starting_structure": "a guess, made by putting other elements into another crystal's structure, and relaxing or resizing it with learned potentials"}, "ground_state": {"method": "r²SCAN", "program": "our DFT code", "energy_above_hull_meV_per_atom": 86, "magnetic_order": "none"}, "notes_on_the_results": {"notes": ["Within 1.5 eV of the Fermi level the density of states, per eV and atom and averaged over about 0.1 eV, is highest (0.78) at −1.25 eV. Within 1.5 eV of the Fermi level it is lowest (0.24) at +0.85 eV.", "The remaining notes are on the crystal's structure and ground state.", "Learned potentials relaxed some other structures of this formula and put them higher, and DFT didn't calculate them, so one may still be lower."]}, "run_times": {"this_property": ["Our DFT code, r²SCAN single point with density of states (14 atoms, 6×6×6 k-mesh, 12×12×12 k-mesh for the density of states): 26 s on 16 vCPUs (AMD EPYC)."]}}